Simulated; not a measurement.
{"formula": "RaReO4", "space_group": "I4_1/a", "property": "Bader charges", "method": {"name": "r²SCAN, with Bader's analysis of the density", "program": "our DFT code", "known_error": "In our tests on over 100 crystals, our DFT code's and VASP's mean charges of an element differed by 0.01 e in the median, and by about 0.3 e at most, in perchlorates, where our DFT code's match a calculation with all the electrons."}, "notes": ["A Bader charge is not an oxidation state: in a salt it's usually smaller, and in an alloy it also counts how the atoms share the space.", "Our own script averages the atoms' charges, and gives any maximum of the density on a bond between two like atoms of a non-metal or metalloid to those atoms.", "The values leave out spin–orbit coupling.", "The remaining notes are on the crystal's structure and ground state.", "Nearly all the compounds of Ra from which the hull is built are copies of like elements' compounds, so a missing competing phase is likelier than usual.", "The magnetic orders were compared without spin–orbit coupling, which is strong on Re, and can change which is lowest.", "r²SCAN can choose the wrong magnetic order, or give one to a crystal that really has none."], "caution": "The crystal's structure or ground state is in some doubt; see the notes after the results.", "structure": {"origin_choice": 2, "cell": {"a": 5.792, "c": 12.955}, "sites": [["Ra", "4a", 0, 0.25, 0.125], ["Re", "4b", 0, 0.25, 0.625], ["O", "16f", 0.1056, -0.0007, 0.3099]], "relaxed_in": "r²SCAN", "starting_structure": "a guess, made by putting other elements into another crystal's structure, with its cell estimated from like compounds, by learned potentials and a fit to DFT's volumes"}, "values": {"mean_charges_e": {"Ra": 1.73, "Re": 2.64, "O": -1.09}, "mean_basin_volumes_Å3": {"Ra": 27.7, "Re": 13.5, "O": 16.9}}, "ground_state": {"method": "r²SCAN", "program": "our DFT code", "energy_above_hull_meV_per_atom": 0, "magnetic_order": "antiferromagnetic"}, "notes_on_the_results": {"notes": ["The remaining notes are on the crystal's structure and ground state.", "Without a U, the gap in r²SCAN of a compound with moments on an open d shell can be several times too narrow."]}, "run_times": {"this_property": ["Our DFT code, r²SCAN single point with Bader charges (24 atoms, 128 k-points, spin-polarised): 89 s on 16 vCPUs (Intel Xeon)."]}}